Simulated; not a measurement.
{"formula": "V15Au", "space_group": "Pmmm", "property": "Bader charges", "method": {"name": "r²SCAN, with Bader's analysis of the density", "program": "our DFT code", "known_error": "In our tests on over 100 crystals, our DFT code's and VASP's mean charges of an element differed by 0.01 e in the median, and by about 0.3 e at most, in perchlorates, where our DFT code's match a calculation with all the electrons."}, "notes": ["Sites are numbered by element in the order of the structure's list, and are given only where an element's atoms differ by 0.05 e or more.", "A Bader charge is not an oxidation state: in a salt it's usually smaller, and in an alloy it also counts how the atoms share the space.", "Our own script averages the atoms' charges, and gives any maximum of the density on a bond between two like atoms of a non-metal or metalloid to those atoms.", "Electrons between the atoms, as in an electride, count as an atom's unless the density has a maximum there.", "The values leave out spin–orbit coupling."], "caution": "The crystal's structure or ground state is in some doubt; see the notes after the results.", "structure": {"cell": {"a": 4.783, "b": 4.76, "c": 9.58}, "sites": [["V", "1a", 0, 0, 0], ["V", "2k", 0.2504, 0.5, 0], ["V", "2l", 0.2579, 0.5, 0.5], ["V", "2s", 0.5, 0, 0.1275], ["V", "2s", 0.5, 0, 0.3746], ["V", "2t", 0.5, 0.5, 0.2518], ["V", "4u", 0, 0.2526, 0.2449], ["Au", "1c", 0, 0, 0.5]], "relaxed_in": "r²SCAN", "starting_structure": "a guess, made by putting other elements into another crystal's structure, and relaxing or resizing it with learned potentials"}, "values": {"mean_charges_e": {"V": 0.14, "Au": -2.06}, "charges_of_unlike_sites_e": {"V1": -0.22, "V2": 0.1, "V3": 0.36, "V4": 0.12, "V5": 0.36, "V6": -0.19, "V7": 0.2}, "mean_basin_volumes_Å3": {"V": 13.1, "Au": 22.1}}, "ground_state": {"method": "r²SCAN", "program": "our DFT code", "energy_above_hull_meV_per_atom": 14, "magnetic_order": "ferrimagnetic", "kind_of_order_is_decided_in_this_method": false}, "notes_on_the_results": {"notes": ["The remaining notes are on the crystal's structure and ground state.", "The magnetic order is undecided, since the lowest states are too close to rank with confidence. DFT often gives a metal weak moments that the real one lacks, so this one's may not be real."]}, "run_times": {"this_property": ["Our DFT code, r²SCAN single point with Bader charges (16 atoms, 448 k-points, spin-polarised): 2.8 min on 16 vCPUs (AMD EPYC)."]}}